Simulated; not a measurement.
{"subject": "a clean grain boundary", "material": "RuAl (CsCl type)", "boundary": "Σ3 (44-5)/(-2-27)[1-10] asymmetric tilt boundary", "method": "Plane-wave PAW DFT in our DFT code, at 0 K, without vibrations or spin–orbit coupling. The cell is a periodic bicrystal of 138 atoms, with two equivalent boundaries about 14 Å apart. r²SCAN relaxed its atoms (to 0.01 eV/Å, from a shaken start in place of the program's test for saddles) and its third vector, with the other two held at r²SCAN's bulk lattice. The boundary's energy is the bicrystal's excess over the perfect crystal, on the same k-points in the plane. The work of separation is the energy to part one boundary into two faces in the same repeat, so it has no plastic work and no larger reconstruction. The faces are as the cut leaves them, and may keep part of the boundary. r²SCAN relaxed the faces on a coarser mesh, and their energy is on the bicrystal's. The values in PBEsol and RPBE are single points on r²SCAN's structures, scaled evenly to each method's own bulk volume. The bicrystal's mesh has 56 k-points, a Gaussian smearing of 0.15 eV is extrapolated to none, and the smooth cutoff's middle is 450 eV in r²SCAN, 450 eV in PBEsol and 450 eV in RPBE. The search for lower electronic states was on for these energies.", "search": "Potentials only proposed the structures. 5,701 trials, many with annealing, varied the grains' slide and the boundary's number of atoms, in one coincidence cell alone, at the crystal's own composition. Most ran on the learned potential NEP89, and the learned potential PET-MAD ranked the best. The first two searches, which were independent, did not end on the same energy. r²SCAN relaxed 3 candidates, and this is the lowest that ended soundly, or the simplest within 0.003 J/m² plus 0.7% of it. The cut is the weakest that the potential found among 107 flat and wavy ones, with the two weakest compared in r²SCAN.", "lab_check": "Our energies of conducting compounds' boundaries have no lab check, as we found no usable measurement.", "our_tests": "These are of samples from all our crystals. Of 62 boundaries searched again, about three times as long and from other seeds, 4 fell by 3 to 5% in energy and no other by over 1%. In 30, grains 1.7 times as thick changed the energy by 1.3% on average (at most 6.5%), and the excess volume by 0.03 Å (10% of its mean). Relaxing 13 again, with no symmetry and the program's own tolerances and test for saddles, left 12 within 0.5%, while one grain of the other transformed. On six, VASP's r²SCAN was within 3% of our DFT code's in the work of separation, and in the energy within 4%, or 0.003 J/m² for a twin of 0.02.", "doubts": ["Its work of separation is an upper bound, as a larger repeat or a further search may find a weaker cut."], "geometry": {"disorientation_deg": 60.0, "lower_grain's_directions": {"x": "[1-10]", "y": "[-5-5-8]"}, "r²SCAN_lattice_constants_A": [2.983, 2.983, 2.983], "in_series": ["the misorientation of the (111) twin, on other planes through [1-10], at 76.7° (the plane's inclination to (111))"]}, "boundary_energy_J_m2": {"r²SCAN": 0.919, "PBEsol": 0.895, "RPBE": 0.831}, "work_of_separation_J_m2": {"r²SCAN": 4.58, "PBEsol": 4.85, "RPBE": 3.91}, "agreement": "The methods agree on the sign of the boundary's energy, and span 10% of r²SCAN's value. The methods agree on the sign of the work of separation, and span 21% of r²SCAN's value.", "r²SCAN_plain_faces": {"about": "r²SCAN relaxed the perfect crystal's slab, 14 Å thick or more and in its smallest repeat, at the flat cut on this plane that the potential found weakest. Where the grains' planes differ, it's the mean of their two slabs. The work to those faces is the work of that cleaving less the boundary's energy.", "work_of_cleaving_the_perfect_crystal_J_m2": 5.65, "work_of_separation_to_those_faces_J_m2": 4.73}, "r²SCAN_form": {"about": "A bond joins unlike atoms within 3.23 Å, so any between like atoms go uncounted. An atom is disturbed if its nearest shells, of twelve or more atoms, lie, as a root mean square, over a tenth of the shortest bond from their places in either grain. A hole's radius is the distance from its middle to the nearest nucleus. Counts are for one boundary.", "excess_volume_A3_per_A2": 0.19, "repeat_in_coincidence_cells": 1, "repeat's_area_A2": 67.2, "the_boundary's_plane_is": "no mirror or glide plane", "disturbed_atoms_per_nm2": 38.7, "net_bonds_missing_per_nm2": 16.4, "bonds_cut_in_separation_per_nm2": 26.8, "shortest_distances_A": {"bicrystal": {"Al–Al": 2.54, "Al–Ru": 2.4, "Ru–Ru": 2.5}, "bulk": {"Al–Al": 2.98, "Al–Ru": 2.58, "Ru–Ru": 2.98}}, "roomiest_hole's_radius_A": {"bicrystal": 2.05, "bulk": 1.67}}, "r²SCAN_sites": {"about": "The 12 most disturbed of the boundary's unlike sites, and then the bulk's.", "columns": ["element", "height_over_the_boundary_A", "in_each_repeat", "bonds", "shortest_bond_A", "mean_bond_A", "voronoi_volume_A3"], "rows": [["Ru", 0.15, 1, 6, 2.91, 3.02, 13.7], ["Ru", -0.39, 1, 7, 2.62, 2.67, 14.0], ["Ru", 0.72, 1, 7, 2.62, 2.67, 14.2], ["Al", -1.03, 1, 8, 2.56, 2.63, 13.8], ["Al", -0.85, 1, 5, 2.4, 2.59, 13.6], ["Ru", -1.51, 1, 10, 2.55, 2.67, 13.8], ["Al", 1.32, 1, 6, 2.58, 2.63, 15.4], ["Ru", 1.61, 1, 5, 2.5, 2.6, 13.6], ["Al", -1.55, 1, 9, 2.54, 2.68, 13.7], ["Al", 1.17, 1, 9, 2.5, 2.65, 13.4], ["Ru", -0.88, 1, 5, 2.58, 2.61, 13.6], ["Al", 0.77, 1, 5, 2.45, 2.5, 14.4], ["Ru", "bulk", null, 8, 2.58, 2.58, 13.3], ["Al", "bulk", null, 8, 2.58, 2.58, 13.3]]}, "r²SCAN_other_forms": [{"repeat_in_coincidence_cells": 1, "boundary_energy_J_m2": 0.924, "excess_volume_A3_per_A2": 0.2}, {"repeat_in_coincidence_cells": 1, "boundary_energy_J_m2": 0.955, "excess_volume_A3_per_A2": 0.14}], "r²SCAN_structure": {"about": "The relaxed bicrystal, in Cartesian Å. One boundary lies at z = 13.82, and the other at about -1.", "cell": [[4.219, 0.0, 0.0], [-2.109, 15.925, 0.0], [-2.109, 6.107, 27.635]], "atoms": ["Al 2.11 11.48 0.19", "Ru 0.00 5.62 0.22", "Al 0.00 15.43 0.37", "Ru 2.11 9.12 0.64", "Ru 0.00 12.87 0.85", "Al 0.00 3.12 0.89", "Al 2.11 6.69 1.31", "Ru 0.00 0.59 1.42", "Al 0.00 10.34 1.64", "Ru 2.11 4.21 1.78", "Al 2.11 13.96 2.11", "Ru 0.00 7.82 2.22", "Al 2.11 1.71 2.43", "Ru 2.11 11.44 2.62", "Al 0.00 5.31 2.86", "Ru 0.00 15.13 2.95", "Al 2.11 8.94 3.26", "Ru 0.00 2.81 3.41", "Al 0.00 12.60 3.56", "Ru 2.11 6.41 3.83", "Al -2.11 16.20 4.03", "Ru 0.00 10.06 4.21", "Al 2.11 3.90 4.43", "Ru 2.11 13.69 4.61", "Al 0.00 7.54 4.78", "Ru 2.11 1.40 5.00", "Al 2.11 11.17 5.18", "Ru 0.00 5.02 5.41", "Al 0.00 14.82 5.56", "Ru 2.11 8.65 5.81", "Al 0.00 2.51 5.98", "Ru 0.00 12.31 6.16", "Al 2.11 6.13 6.39", "Ru -2.11 15.93 6.58", "Al 0.00 9.79 6.77", "Ru 2.11 3.62 7.00", "Al -2.11 13.41 7.17", "Ru 0.00 7.28 7.35", "Al 0.00 17.03 7.59", "Ru 2.11 10.90 7.74", "Al 0.00 4.76 7.97", "Ru 0.00 14.53 8.15", "Al 2.11 8.38 8.37", "Ru 0.00 2.24 8.55", "Al 0.00 12.02 8.73", "Ru 2.11 5.86 8.94", "Al -2.11 15.65 9.13", "Ru 0.00 9.52 9.33", "Al 2.11 3.33 9.60", "Ru -2.11 13.12 9.75", "Al 0.00 6.99 9.90", "Ru 0.00 16.72 10.21", "Al 2.11 10.61 10.30", "Ru 0.00 4.49 10.54", "Al 0.00 14.22 10.73", "Ru 2.11 8.10 10.94", "Al -2.11 17.90 11.04", "Ru 0.00 11.71 11.38", "Al 2.11 5.59 11.51", "Ru -2.11 15.33 11.73", "Al 0.00 9.24 11.85", "Al -2.11 12.81 12.26", "Ru 2.11 3.06 12.30", "Ru 0.00 6.81 12.52", "Al 0.00 16.42 12.79", "Ru 2.11 10.30 12.94", "Al 0.00 4.45 12.97", "Ru 0.00 13.88 13.43", "Al 2.11 7.78 13.46", "Al -2.11 17.97 13.79", "Ru 0.00 11.45 13.97", "Ru -2.11 15.57 14.27", "Ru 0.00 8.90 14.53", "Al 2.11 4.19 14.59", "Al -2.11 13.17 14.99", "Ru 0.00 17.62 15.05", "Al 0.00 6.31 15.14", "Ru -2.11 10.71 15.43", "Al 0.00 15.17 15.76", "Ru 0.00 3.74 15.76", "Al 2.11 8.24 16.11", "Ru 0.00 12.65 16.26", "Al -2.11 17.12 16.47", "Ru 2.11 5.71 16.58", "Al 0.00 10.16 16.89", "Ru -2.11 14.61 17.09", "Al 0.00 19.10 17.21", "Ru 0.00 7.64 17.35", "Al -2.11 12.13 17.68", "Ru 0.00 16.61 17.86", "Al 0.00 5.13 17.96", "Ru -2.11 9.63 18.21", "Al 0.00 14.11 18.49", "Ru -2.11 18.55 18.62", "Al 2.11 7.11 18.77", "Ru 0.00 11.59 19.02", "Al -2.11 16.05 19.25", "Ru 2.11 4.58 19.38", "Al 0.00 9.05 19.57", "Ru -2.11 13.54 19.85", "Al 0.00 18.00 20.02", "Ru 0.00 6.53 20.14", "Al -2.11 11.02 20.40", "Ru 0.00 15.50 20.65", "Al -2.11 19.95 20.77", "Ru -2.11 8.49 20.94", "Al 0.00 12.99 21.22", "Ru -2.11 17.45 21.41", "Al 2.11 5.98 21.54", "Ru 0.00 10.44 21.77", "Al -2.11 14.93 22.02", "Ru 0.00 19.40 22.17", "Al 0.00 7.92 22.30", "Ru -2.11 12.40 22.58", "Al 0.00 16.90 22.83", "Ru 0.00 5.43 22.93", "Al -2.11 9.90 23.11", "Ru 0.00 14.39 23.44", "Al -2.11 18.86 23.58", "Ru 2.11 7.42 23.70", "Al 0.00 11.88 23.90", "Ru -2.11 16.32 24.21", "Al 0.00 20.84 24.32", "Ru 0.00 9.39 24.53", "Al -2.11 13.79 24.68", "Al 0.00 6.86 25.03", "Ru 0.00 18.29 25.03", "Ru -2.11 11.32 25.36", "Al 0.00 15.73 25.65", "Ru -2.11 20.34 25.74", "Al -2.11 8.86 25.80", "Al -2.11 17.84 26.20", "Ru 0.00 13.13 26.26", "Ru 2.11 6.46 26.52", "Ru 0.00 10.59 26.82", "Al 0.00 19.98 27.00", "Al -2.11 14.26 27.33", "Ru 0.00 8.15 27.36"]}, "notes_on_the_results": {"doubts": ["In r²SCAN and RPBE the cleaved cell is spin-polarised."]}, "run_times": ["search for the boundary's low forms, on the learned potential NEP89 (in LAMMPS) and the learned potential PET-MAD, 4 runs: 1,332 to 1,837 s each on 16 vCPUs (AMD EPYC).", "r²SCAN relaxation of the bulk, in our DFT code (2 atoms): 21 s on 16 vCPUs (AMD EPYC).", "r²SCAN relaxation of one form of the boundary, with single points of it and of the perfect crystal, in our DFT code, 3 runs (132 to 138 atoms): 198 to 292 s each on 32 vCPUs (AMD EPYC, Intel Xeon).", "r²SCAN single points of the bicrystal and the perfect crystal, in our DFT code, 2 runs (138 atoms): 4,647 to 4,739 s each on 32 vCPUs (AMD EPYC 9755, Intel Xeon).", "search for the weakest cut, on the learned potential PET-MAD (138 atoms): 124 s on 16 vCPUs (AMD EPYC).", "r²SCAN relaxation and single point of the cleaved cell, in our DFT code, 2 runs (138 atoms): 5,546 to 13,969 s each on 32 vCPUs (AMD EPYC, Intel Xeon).", "PBEsol relaxation of the bulk, in our DFT code (2 atoms): 11 s on 16 vCPUs (AMD EPYC).", "PBEsol single points of the bicrystal and the perfect crystal, in our DFT code (138 atoms): 76 s on one H100.", "PBEsol single point of the cleaved cell, in our DFT code (138 atoms): 1,256 s on 32 vCPUs (Intel Xeon).", "RPBE relaxation of the bulk, in our DFT code (2 atoms): 16 s on 16 vCPUs (AMD EPYC).", "RPBE single points of the bicrystal and the perfect crystal, in our DFT code (138 atoms): 72 s on one H100.", "RPBE single point of the cleaved cell, in our DFT code (138 atoms): 74 s on one H100.", "r²SCAN single points of the bicrystal and the perfect crystal, in our DFT code (132 atoms): 190 s on one H100.", "search for the perfect crystal's weakest flat cut, on the learned potential PET-MAD (72 atoms): 49 s on 8 vCPUs (AMD EPYC).", "r²SCAN relaxation and single point of the cleaved cell, in our DFT code, 2 runs (72 atoms): 6,429 to 7,134 s each on 16 vCPUs (Intel Xeon, Intel Xeon 6975P-C)."]}